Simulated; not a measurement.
{"what": "One Ar atom of 35 eV hits amorphous SiO₂ with 1.4 free OH per nm², along the normal, as an ion from a plasma would", "aimed_at": "point 1 of an evenly scattered sequence", "series": "Other records change one of the energy, the projectile, the angle, the aim and the surface.", "method": "Born–Oppenheimer dynamics on r²SCAN forces from plane-wave PAW DFT in VASP, at a cutoff of 400 eV, with the PAW files O_GW_new, Si_GW, H_GW and Ar_GW, the Γ point, Gaussian smearing of 0.08 eV and no dipole correction. Our script moved the atoms by velocity Verlet, with a varying time step. The slab was relaxed in r²SCAN, to forces of 0.12 eV/Å, and starts at rest, with no thermal or zero-point motion. The Ar arrives as a neutral atom with 35 eV far from the surface, and stands for an ion that has been neutralised on its way in. The atoms at the slab's back are on weak springs, with friction and a mass of at least 16 daltons, so that they take up the shock as a deep solid would. Atoms over 6.8 Å to the side of the first contact have a weaker friction, which takes up what would have spread sideways, unless the projectile has touched them or they're off their sites. Spin-polarised states are tried as atoms come loose. They're also tried every 70 steps while a bond is broken. If a trial's state is lower, and the atom or group that gains the moment is loose, that gets the difference back as motion, having been pulled back by too high a state. Otherwise the difference is lost. Whatever comes clear of the slab is taken out of the cell, and its energy is corrected for the rest of its way by calculating it and the slab apart. The run ends 60 fs after the last atom had 1 eV or was on its way out, or at a limit of time or steps. It goes on for up to 510 fs after the hardest collision while a halogen, or a projectile heavier than He, is driven in and most of the energy is potential, since it may then rebound. If a bond has changed, an atom other than H is over 2 Å from its place, or the slab has gained or lost an atom, it's then relaxed with its back held, which is a sudden quench.", "surface": "The slab was cut from a glass that the learned potential PET-MAD-S 1.6 quenched from the melt, and that r²SCAN+rVV10 relaxed to zero stress. Its lower part is held, and the cut bonds there are capped with H or OH. That potential chose which silanols to condense, and annealed the top, and r²SCAN+rVV10 then chose among several forms. This is one patch of 1.5 nm² of one glass, whose sites differ from each other and from other patches'. It has strained small rings, and hollows about 5 Å deep. Its two silanols are a vicinal pair, with no hydrogen bond. One top Si is strongly flattened, and may be unusually reactive. For this impact it was repeated sideways, to 2 times the area. The cell is Si₅₈O₁₁₆H₁₆, over 290 Å², and 10.0 Å thick. Here only 38 atoms count as its back, and the rest are free.", "known_errors": "This is one trajectory, and no yield or mean. The first collision changes smoothly with the aim and the energy, but what leaves and what damage stays can change wholly with a shift of a few tenths of an Å, as a real surface's vibrations would bring. The surface is undamaged, where one under a plasma is soon disordered. The electrons stay in their ground state, so an ion's neutralisation energy and any heating of the electrons are left out. Along the part of its path that lies no more than 1 Å outside the slab, Lindhard and Scharff's formula puts the projectile's loss to them at 1.3 eV (4% of its energy), which is only a rough guide for so slow an atom, and ignores the slab's gap, which should lessen it. The usual cells' sizes and frictions were tested with the learned potential NEP89 and a ZBL repulsion, on 780 impacts of Ar at 25 to 75 eV on 13 surfaces, against cells of about 800 to 1,500 atoms, which for the amorphous ones were wider but no deeper. The projectile's fate was the same in 97%, and the energy that it kept differed by a mean 0.4% of the impact's. Where either cell lost an atom off its top, both lost as many in about 70%. The counts of broken bonds differed by 28% of their mean. This sort of impact hasn't been checked against measurements.", "doubts": ["Some of these results are doubtful; see the notes after them."], "depths": "Depths count down from the host's top, which is the highest atom of its own elements in the slab at rest, outside any loose molecule, and are negative above that. Bonds are judged by distance.", "first_atoms_near_the_line_of_flight_in_r²SCAN": [{"atom": "O", "depth_Å": 0.64, "off_the_line_by_Å": 0.34, "bonded_to": "2 Si", "its_shortest_bond_Å": 1.64, "Bader_charge_e": -1.59}, {"atom": "Si", "depth_Å": 1.21, "off_the_line_by_Å": 1.46, "bonded_to": "4 O", "its_shortest_bond_Å": 1.63, "Bader_charge_e": 3.21}, {"atom": "Si", "depth_Å": 1.16, "off_the_line_by_Å": 1.74, "bonded_to": "4 O", "its_shortest_bond_Å": 1.62, "Bader_charge_e": 3.22}, {"atom": "O", "depth_Å": 2.79, "off_the_line_by_Å": 1.17, "bonded_to": "2 Si", "its_shortest_bond_Å": 1.6, "Bader_charge_e": -1.62}], "outcome_in_r²SCAN": "The Ar hasn't left by the end, when it's 2.5 Å beneath the host's top, with 0.5 eV of kinetic energy. Once relaxed it lies 1.0 Å beneath the host's top, 2.57 Å from the nearest H. Nothing leaves within 347 fs. Once relaxed, atoms of the slab that have moved by over 1 Å: 1 Si, 3 O and 1 H (the deepest began 2.7 Å beneath the host's top), of which 1 took a like atom's place. The furthest move is 3.32 Å. Bonds between its remaining atoms that are broken: 1 Si–O. New ones: 3 Si–O (1.82 to 1.91 Å).", "the_trajectory_in_r²SCAN": {"fs": 347, "steps": 287, "the_projectile's_greatest_depth_Å": 3.67, "its_closest_approaches_Å": {"H": 2.36, "O": 1.55, "Si": 1.9}, "falls_to_a_lower_electronic_state": ["0.04 eV at 91 fs"], "greatest_kinetic_energy_of_one_of_the_slab's_atoms_eV": {"O": {"in_the_trajectory": 17.12, "from_a_head-on_collision_of_two_free_atoms": 28.59}, "Si": {"in_the_trajectory": 2.05, "from_a_head-on_collision_of_two_free_atoms": 33.94}, "H": {"in_the_trajectory": 0.91, "from_a_head-on_collision_of_two_free_atoms": 3.36}}, "where_the_energy_is_at_the_end_eV": {"the_motion_of_all_that_left": 0.0, "the_motion_of_all_that_stayed": 10.18, "potential_energy": 11.96, "taken_up_by_friction": 13.74, "lost_in_changes_of_electronic_state": 0.04, "lost_by_the_total's_error": -0.92}, "some_steps": {"columns": ["fs", "the projectile's depth, Å", "its kinetic energy, eV", "its nearest atom, Å", "the slab's kinetic energy, eV", "the potential energy, eV"], "rows": [[1.0, -2.67, 35.01, "O 3.33", 0.0, -0.02], [6.0, -2.02, 34.83, "O 2.68", 0.0, 0.16], [11.0, -1.38, 32.88, "O 2.06", 0.07, 2.01], [16.5, -0.74, 22.01, "O 1.59", 2.81, 10.17], [17.8, -0.61, 18.45, "O 1.55", 4.95, 11.61], [25.4, -0.08, 6.88, "Si 2.00", 18.21, 9.83], [38.3, 0.46, 4.6, "Si 1.98", 15.05, 15.3], [51.6, 0.87, 4.55, "Si 2.35", 10.07, 20.36], [92.1, 1.96, 5.06, "O 3.04", 11.42, 17.87], [135.4, 2.99, 1.07, "O 2.19", 13.14, 18.79], [216.9, 3.67, 0.35, "O 2.67", 12.71, 15.73], [325.6, 2.78, 0.49, "H 2.44", 10.26, 12.35]]}}, "the_hardest_collision": {"about": "The step with the greatest force on the projectile, before anything had left. Its potential energy counts from the slab at rest and the projectile far away, and is a single point in each method on r²SCAN's structures.", "fs": 17.8, "depth_Å": -0.61, "nearest_atom": "O", "distance_Å": 1.55, "r²SCAN_force_eV_per_Å": 31.3, "the_projectile's_kinetic_energy_eV": 18.45, "potential_energy_eV": {"r²SCAN": 11.61, "r²SCAN+rVV10": 11.5, "PBEsol": 10.98, "RPBE": 11.92}, "the_methods'_spread": "0.94 eV, which is 3% of the impact's energy", "potential_energy_in_tests_eV": {"r²SCAN with a cutoff of 600 eV": 11.57}}, "afterwards": {"about": "The slab was relaxed in r²SCAN to forces of 0.03 eV/Å, which can leave a few tenths of an eV of strain. The lasting energy is that of this slab over the untouched slab's and the free projectile's. The other methods' are single points on r²SCAN's structures.", "lasting_energy_eV (negative is downhill)": {"r²SCAN": 2.74, "r²SCAN+rVV10": 2.51, "PBEsol": 2.4, "RPBE": 3.12}, "methods_on_its_sign": "they agree", "starting_places_with_no_like_atom_within_1_Å": "1 Si, 2 O and 1 H", "the_projectile's_place": "-2.54 1.11 -0.96", "the_furthest_moves_of_over_1_Å": ["H from -0.20 3.49 -0.50 to -0.19 0.17 -0.51", "O from -0.26 2.53 -0.36 to 0.65 -0.24 -0.80", "O from 0.34 0.05 -0.64 to 2.49 -0.45 -2.49", "Si from 0.76 1.56 -1.16 to 1.63 0.77 -1.91", "O from 2.66 -2.59 -2.70 to 1.65 -2.75 -2.78"]}, "starting_structure": {"about": "36 atoms at and beneath the first contact, relaxed in r²SCAN. All places are in Cartesian Å, with x and y from the aim, and z from the host's top. The line of flight crosses x = y = 0 at z = 2.08.", "cell": [[11.864, 12.041, 0.0], [-12.232, 12.041, 0.0], [0.0, 0.0, 24.0]], "r²SCAN_gap_on_these_k-points_eV": 5.86, "atoms": ["H 4.17 0.26 0.15", "O 4.64 1.09 0.00", "O -0.26 2.53 -0.36", "H -0.20 3.49 -0.50", "O 4.70 3.59 -0.55", "O 0.34 0.05 -0.64", "O 1.33 -2.35 -0.69", "O 2.31 2.00 -0.81", "Si 3.93 2.18 -0.97", "O -1.27 -2.51 -0.99", "O -2.42 -5.01 -1.08", "Si 0.76 1.56 -1.16", "Si 0.03 -1.46 -1.21", "O 2.95 -4.78 -1.60", "O 0.35 -4.40 -1.65", "Si 1.81 -3.58 -1.69", "Si -1.27 -4.01 -1.71", "O 4.24 1.94 -2.58", "O 2.66 -2.59 -2.70", "O -0.20 -1.15 -2.79", "O 0.59 1.72 -2.79", "O -1.62 -4.15 -3.35", "O -1.20 3.53 -3.41", "Si 0.19 2.83 -3.90", "Si -2.58 4.18 -3.97", "O 1.39 3.92 -3.98", "Si 2.94 -1.91 -4.14", "O 4.29 -1.02 -4.16", "O 0.57 -3.23 -4.20", "Si 0.23 -1.64 -4.25", "Si -0.39 -4.51 -4.36", "O -3.61 2.99 -4.38", "O 1.67 -0.95 -4.55", "O -0.95 -1.48 -5.32", "O -0.01 2.28 -5.41", "O -3.10 -0.32 -6.02"]}, "notes_on_the_results": {"doubts": ["The total energy rose by up to 0.92 eV (3% of the impact's energy)."]}, "run_times": ["r²SCAN relaxation in VASP, 2 runs (190 atoms): 3,736 to 6,048 s each on 32 vCPUs (Intel Xeon).", "single points of a free atom or molecule in VASP, in several spin states (r²SCAN), 2 runs (1 atoms): 32 to 34 s each on 16 vCPUs (AMD EPYC, Intel Xeon).", "a leg of a r²SCAN trajectory in VASP, 6 runs (191 atoms): 3,381 to 7,653 s each on 32 vCPUs (AMD EPYC, Intel Xeon).", "single points in VASP (r²SCAN, r²SCAN+rVV10, PBEsol, RPBE), 3 runs (190 to 191 atoms): 530 to 674 s each on 32 vCPUs (AMD EPYC, Intel Xeon).", "single points of a free atom or molecule in VASP, in several spin states (r²SCAN, r²SCAN+rVV10, PBEsol, RPBE) (1 atoms): 54 s on 16 vCPUs (AMD EPYC).", "r²SCAN relaxation in VASP, after an impact (191 atoms): 6,441 s on 32 vCPUs (Intel Xeon).", "r²SCAN single point in VASP, with Bader's charges by critic2 (190 atoms): 335 s on 32 vCPUs (AMD EPYC).", "single point in VASP (r²SCAN), 2 runs (190 to 191 atoms): 813 to 1,035 s each on 32 vCPUs (AMD EPYC)."]}